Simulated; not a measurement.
{"material": "amorphous As₅₉S₄₁", "family": "chalcogenide glasses", "design": {"Ge": 0, "As": 59, "Sb": 0, "Si": 0, "Ga": 0, "chalcogens": {"S": 100}}, "nominal_atomic_percent": {"As": 59, "S": 41.0}, "method": "One small cell of this glass, which a learned potential quenched from the melt. r²SCAN-D3 in the DFT code relaxed the atoms without spin, in a cell whose volume the potential had set, and HSE06 was run on the result. A gap lies between a cell's highest filled and lowest empty levels at Γ. The gap without tail states leaves about four orbitals per hundred atoms out of each band. The formation energy is from the elements' crystals, with no correction. The quench is many orders of magnitude faster than any real melt's, and the glass has no hydrogen or pores, so a deposited film may be denser or lighter. This composition may crystallise or unmix when it is really melted. In tests r²SCAN-D3 lowered the potential's resting cells by 20 to 75 meV/atom, so the potential's structures are approximate.", "check_against_measurements": "None of these values has been checked against measurements.", "atoms_in_the_cell": {"As": 46, "S": 32}, "shows_crystalline_order": false, "formation_energy_ev_per_atom": 0.01, "r2scan_gap_ev": 1.135, "r2scan_gap_without_tail_states_ev": 1.855, "hse06_gap_ev": 1.554, "hse06_gap_without_tail_states_ev": 2.348, "relaxation": {"converged": true, "steps": 38, "energy_change_ev": -2.046, "largest_force_left_ev_per_angstrom": 0.05}, "structure_from_the_learned_potential": {"cubic_cell_side_angstrom": 12.91, "positions_angstrom": {"As": [[4.587, 1.042, 9.712], [8.938, 4.25, 1.652], [1.934, 6.278, 8.976], [10.153, 8.854, 10.116], [0.578, 5.214, 10.855], [10.924, 10.576, 2.631], [6.714, 0.894, 3.292], [3.8, 12.686, 0.985], [1.365, 12.881, 11.032], [3.352, 5.734, 12.234], [6.262, 12.889, 1.026], [6.054, 2.431, 0.465], [6.787, 3.065, 8.117], [5.143, 9.504, 1.313], [12.445, 10.835, 8.003], [5.213, 9.748, 9.536], [2.694, 4.699, 3.93], [4.998, 12.605, 4.698], [10.533, 7.047, 3.209], [11.243, 2.918, 3.793], [7.979, 7.719, 9.849], [0.706, 6.538, 5.336], [2.996, 2.936, 10.054], [11.927, 12.054, 11.104], [1.043, 1.651, 9.214], [1.466, 3.085, 5.482], [11.36, 6.554, 10.501], [8.253, 8.09, 2.784], [3.357, 11.596, 3.191], [0.046, 11.281, 1.4], [7.168, 9.319, 8.003], [11.856, 0.359, 0.377], [2.572, 9.312, 7.272], [4.699, 1.918, 7.371], [3.352, 7.944, 2.168], [11.041, 6.85, 0.049], [9.596, 4.837, 10.054], [10.051, 11.596, 6.151], [8.108, 11.429, 8.908], [11.662, 12.248, 4.334], [12.617, 9.963, 12.231], [12.287, 3.006, 10.475], [10.277, 9.187, 12.567], [7.682, 6.115, 4.253], [5.715, 6.074, 0.236], [6.238, 9.225, 5.49]], "S": [[8.185, 9.676, 4.416], [3.823, 10.976, 8.244], [1.107, 10.802, 6.365], [9.757, 6.336, 5.218], [5.752, 2.84, 2.719], [0.825, 5.767, 3.187], [1.294, 8.501, 9.028], [3.838, 6.591, 10.193], [0.443, 2.141, 3.671], [8.743, 6.147, 8.413], [2.322, 7.552, 0.179], [8.182, 1.494, 7.192], [11.364, 12.806, 7.576], [7.042, 12.672, 7.263], [6.291, 7.003, 5.808], [2.946, 6.264, 5.551], [3.458, 3.727, 7.977], [8.932, 6.034, 0.163], [10.185, 0.896, 3.596], [10.945, 3.577, 8.752], [2.996, 0.613, 4.297], [3.812, 10.704, 12.815], [8.295, 2.702, 0.139], [10.872, 9.62, 6.901], [4.89, 6.274, 2.353], [6.024, 8.234, 12.555], [11.955, 8.789, 3.546], [6.499, 11.37, 10.506], [6.454, 2.212, 10.219], [12.899, 4.595, 6.317], [0.917, 1.39, 12.775], [11.108, 3.636, 1.618]]}}, "structure_relaxed_by_dft": {"cubic_cell_side_angstrom": 12.91, "positions_angstrom": {"As": [[4.776, 0.828, 9.655], [9.186, 4.389, 1.524], [1.967, 6.032, 8.886], [9.432, 8.728, 9.808], [0.627, 5.323, 10.905], [10.716, 10.657, 2.442], [6.821, 12.811, 3.208], [4.044, 0.128, 0.271], [1.285, 0.018, 11.21], [3.407, 5.998, 12.226], [6.41, 0.252, 0.753], [6.3, 2.639, 1.353], [6.688, 2.091, 7.189], [5.292, 9.852, 1.25], [0.149, 11.432, 7.996], [4.841, 9.656, 10.494], [2.71, 4.944, 4.206], [4.522, 12.698, 4.195], [10.099, 7.39, 3.23], [11.347, 3.171, 3.7], [7.611, 7.062, 10.004], [0.615, 6.89, 5.379], [3.403, 2.925, 10.017], [11.751, 12.444, 10.995], [1.332, 1.697, 9.399], [1.395, 3.371, 5.681], [11.538, 6.572, 10.345], [7.761, 8.388, 3.389], [2.824, 12.752, 2.409], [12.755, 10.844, 1.042], [6.385, 8.737, 8.577], [11.825, 0.201, 0.518], [2.81, 9.241, 7.67], [4.314, 1.354, 7.253], [3.486, 8.288, 2.113], [11.091, 7.165, 12.712], [9.876, 4.638, 10.203], [10.65, 12.023, 5.997], [7.877, 10.608, 9.064], [11.923, 12.373, 3.815], [12.213, 10.081, 11.61], [12.532, 3.07, 10.546], [9.928, 9.31, 12.138], [7.531, 6.049, 4.324], [5.716, 6.297, 0.237], [6.016, 8.827, 6.093]], "S": [[8.071, 9.382, 5.383], [3.368, 10.824, 9.206], [1.712, 10.729, 6.408], [9.701, 6.251, 5.151], [7.052, 2.151, 3.459], [0.918, 6.008, 3.311], [1.027, 8.124, 8.633], [3.872, 6.593, 10.102], [0.536, 2.491, 3.667], [8.529, 5.532, 8.597], [2.39, 7.85, 0.198], [7.349, 0.067, 6.367], [12.218, 0.398, 7.048], [5.879, 11.767, 7.132], [6.227, 6.48, 6.056], [2.87, 6.667, 5.682], [3.847, 3.59, 7.913], [9.07, 6.166, 0.069], [10.328, 1.068, 3.813], [11.106, 3.363, 8.811], [3.637, 1.694, 3.376], [3.779, 10.823, 12.711], [8.279, 2.831, 0.199], [11.303, 10.236, 7.27], [4.84, 6.505, 2.284], [6.458, 8.42, 12.871], [11.367, 9.102, 3.964], [6.531, 11.166, 10.81], [6.839, 1.756, 9.455], [12.872, 4.915, 6.409], [0.847, 1.328, 0.145], [11.327, 3.722, 1.456]]}}, "run_times": ["a learned potential's quench at 0.5 K/ps in LAMMPS, 4 melts to a run, 4 runs (400 atoms): 6,745 to 6,798 s each on 4 vCPUs (AMD EPYC).", "a learned potential's quench of 6 small cells in LAMMPS (81 atoms): 228 s on 4 vCPUs (AMD EPYC).", "r²SCAN-D3 relaxation, 6 runs (78 to 81 atoms): 193 to 311 s each on 16 vCPUs (AMD EPYC, Intel Xeon).", "r²SCAN-D3 single point, 6 runs (78 to 81 atoms): 12 to 17 s each on 16 vCPUs (AMD EPYC, Intel Xeon).", "HSE06 single point, 6 runs (78 to 81 atoms): 32 to 64 s each on 16 vCPUs (AMD EPYC)."]}